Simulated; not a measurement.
{"formula": "RaCeO3", "space_group": "Imma", "property": "Bader charges", "method": {"name": "r²SCAN, with Bader's analysis of the density", "program": "our DFT code", "known_error": "In our tests on over 100 crystals, our DFT code's and VASP's mean charges of an element differed by 0.01 e in the median, and by about 0.3 e at most, in perchlorates, where our DFT code's match a calculation with all the electrons."}, "notes": ["A Bader charge is not an oxidation state: in a salt it's usually smaller, and in an alloy it also counts how the atoms share the space.", "Our own script averages the atoms' charges, and gives any maximum of the density on a bond between two like atoms of a non-metal or metalloid to those atoms.", "The values leave out spin–orbit coupling.", "The remaining notes are on the crystal's structure and ground state.", "Nearly all the compounds of Ra from which the hull is built are copies of like elements' compounds, so a missing competing phase is likelier than usual.", "The gap in r²SCAN is typically 20 to 30% too narrow, by our tests.", "With spin–orbit coupling a gap in r²SCAN is usually too narrow, so it needn't be nearer the real one than the gap without."], "values": {"mean_charges_e": {"Ra": 1.61, "Ce": 2.31, "O": -1.31}, "mean_basin_volumes_Å3": {"Ra": 27.5, "Ce": 15.4, "O": 15.3}}, "structure": {"cell": {"a": 6.295, "b": 8.888, "c": 6.346}, "sites": [["Ra", "4e", 0, 0.25, 0.4957], ["Ce", "4a", 0, 0, 0], ["O", "4e", 0, 0.25, 0.9398], ["O", "8g", 0.25, 0.0327, 0.25]], "relaxed_in": "r²SCAN", "starting_structure": "a guess, made by putting other elements into another crystal's structure, with its cell estimated from like compounds, by learned potentials and a fit to DFT's volumes"}, "ground_state": {"method": "r²SCAN", "program": "our DFT code", "energy_above_hull_meV_per_atom": 0, "magnetic_order": "none"}, "run_times": {"this_property": ["Our DFT code, r²SCAN single point with Bader charges (10 atoms, 6×6×6 k-mesh): 63 s on 4 vCPUs (Intel Xeon)."]}}